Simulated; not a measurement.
{"formula": "GaNbS2", "space_group": "P-6m2", "property": "orbital make-up of the electronic states", "method": {"name": "r²SCAN, with Löwdin's projections of the states", "program": "our DFT code", "known_error": "In our tests on 61 crystals, our DFT code and VASP agreed within 0.05 eV on a centre and 1 point on a share nine times in ten, but another choice of orbitals often changes a share by 10 to 60% of itself, and typically moves a centre by 0.1 eV, or by 0.3 for an early metal's d and 0.7 for a metal's p."}, "notes": ["Our DFT code projects the states on free atoms' orbitals, made orthogonal by Löwdin's method, and our own script averages over energy, so counts and shares are approximate.", "A shell's centre is the mean energy of the middle 80% of its filled states, over all its element's atoms, and its marks are the means around their 10% and 90% points. Its count includes its share of the bonds, so a formally empty shell has one too.", "Energies are from the Fermi level, and states are counted down to −17 eV. A shell may have gaps between its marks, so its centre is a mean and needn't be a level. Weight in a distant band can pull a mark far out, and the centre too.", "Densities of states are of both spins, and are converged to about 5%, except beside narrow peaks and in dips. Those at the Fermi level are averaged over about 0.1 eV, so beside a steep edge they take in its tail.", "The rest of the states lies in shells that aren't named, such as most elements' outer s, or in no orbital, as between the atoms. Most metals' empty p shells aren't projected on, so their neighbours' counts and shares take in part of that weight."], "values": {"filled_shells": {"Ga 4s": {"electrons_per_atom": 1.4, "centre_eV": -5.08, "lower_mark_eV": -8.0, "upper_mark_eV": -1.3}, "Ga 4p": {"electrons_per_atom": 1.5, "centre_eV": null, "lower_mark_eV": null, "upper_mark_eV": -0.6}, "Nb 4d": {"electrons_per_atom": 4.2, "centre_eV": null, "lower_mark_eV": null, "upper_mark_eV": -0.5}, "S 3p": {"electrons_per_atom": 4.4, "centre_eV": -3.9, "lower_mark_eV": -6.0, "upper_mark_eV": -1.8}}, "states_at_the_fermi_level_per_eV_per_atom": 0.33, "mean_states_per_eV_per_atom_in_ranges_from_the_fermi_level": {"−1.5 to 0 eV": 0.41, "−0.3 to 0 eV": 0.3, "0 to 0.3 eV": 0.32, "0 to 1.5 eV": 0.19}, "shares_at_the_fermi_level_percent": {"Nb 4d": 44, "S 3p": 23, "Ga 4p": 16, "Ga 4s": 12, "the rest": 6}, "states_at_the_fermi_level_per_eV_per_atom_of_its_element": {"Ga 4s": 0.16, "Ga 4p": 0.2, "Nb 4d": 0.57, "S 3p": 0.15}}, "structure": {"cell": {"a": 3.291, "c": 8.383}, "sites": [["Ga", "1a", 0, 0, 0], ["Nb", "1d", "1/3", "2/3", 0.5], ["S", "2g", 0, 0, 0.3128]], "relaxed_in": "r²SCAN", "starting_structure": "a guess, made by putting other elements into a known structure and scaling its cell"}, "ground_state": {"method": "r²SCAN", "program": "our DFT code", "energy_above_hull_meV_per_atom": 137, "magnetic_order": "none"}, "notes_on_the_results": {"notes": ["Part of Ga 4p lies far down, among the s bands, which pull its lower mark down to −10.8 eV, and can pull its centre too, which comes out at −3.53 eV, so neither is given as a value.", "Part of Nb 4d lies far down, among the s bands, which pull its lower mark down to −9.2 eV, and can pull its centre too, which comes out at −3.14 eV, so neither is given as a value.", "Within 1.5 eV of the Fermi level the density of states, per eV and atom and averaged over about 0.1 eV, is highest (0.92) at −0.70 eV. It stays above half of that from −0.88 to −0.48 eV. Within 1.5 eV of the Fermi level it is lowest (0.12) at +1.10 eV."]}, "run_times": {"this_property": ["Our DFT code, r²SCAN single point with density of states (4 atoms, 720 k-points, 4,232-point k-mesh for the density of states): 15 s on 4 vCPUs (AMD EPYC)."]}}